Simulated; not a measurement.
{"formula": "Sr2CaSb2", "space_group": "P-3m1", "property": "band gap", "method": {"name": "HSE06, without phonons or spin–orbit coupling, but for the values that name the coupling", "program": "dft", "known_error": "In our tests on 27 semiconductors to which it gave under 1 eV, HSE06 missed the measured gap by 0.2 eV on average."}, "notes": ["The change that spin–orbit coupling makes to the gap is from HSE06 made self-consistent with it."], "values": {"band_gap_eV": 0.89, "gap_type": "indirect", "valence_top_at": "Γ", "conduction_bottom_at": "K", "least_direct_gap_eV": 1.19, "least_direct_gap_at": "Γ", "band_gap_with_spin_orbit_eV": 0.86, "least_direct_gap_with_spin_orbit_eV": 1.16}, "structure": {"cell": {"a": 5.47, "c": 7.009}, "sites": [["Sr", "2d", "1/3", "2/3", 0.3087], ["Ca", "1a", 0, 0, 0], ["Sb", "2d", "1/3", "2/3", 0.794]], "relaxed_in": "r²SCAN+rVV10", "starting_structure": "a guess, made by putting other elements into another crystal's structure, and relaxing or resizing it with learned potentials"}, "ground_state": {"method": "r²SCAN+rVV10", "program": "dft", "energy_above_hull_meV_per_atom": 70, "band_gap_eV": 0.64, "band_gap_with_spin_orbit_eV": 0.61, "magnetic_order": "none"}, "run_times": {"this_property": ["HSE06 single point with band energies (5 atoms, 100 k-points, bands at 2 k-points): 16 s on 16 vCPUs (AMD EPYC).", "HSE06 single point (5 atoms, 18 k-points): 7 s on 16 vCPUs (AMD EPYC).", "HSE06+SOC single point (5 atoms, 18 k-points): 19 s on 16 vCPUs (AMD EPYC).", "Together these used 11 vCPU-minutes."]}}